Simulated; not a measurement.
{"film": "amorphous In–Zn oxide (In:Zn = 1:2)", "defect": "a doubly ionised oxygen vacancy", "series": "Oxygen vacancies in whole cells of amorphous In–Ga–Zn oxides, from film to film", "method": "Plane-wave PAW DFT in our DFT code, at the one k-point (¼, ¼, ¼) and at the film's own fixed lattice. r²SCAN found the structures, with the middle of a smooth cutoff at 330 eV in the searches and then at 540 eV. HSE06, DD-PBE0 and HISS are single points at those structures, at 510 eV. DD-PBE0 has 1/ε∞ = 0.249 of exact exchange, by the film's calculated ε∞, and HISS is a double range-separated hybrid. An even number of electrons was relaxed without spin, and then tested for a lower magnetic state in r²SCAN, but not in the hybrids. \"HSE06, relaxed\" has each structure converged again in HSE06. The search alone was at the k-point (½, ½, ½). A site is named by the metals about its O in the perfect film. A vacancy's site is the O's place that is left over when all O are matched to those by the least movement. The vacancy was relaxed at every O, and again with each near O halfway into it. Further starts came from a learned potential, which relaxed nine hard shakes at every O, and annealed the 16 lowest sites for 16 ps at up to 900 K. The neutral vacancy was relaxed at every O and about the lowest ionised forms, with metals drawn together, but had no anneal of its own, which may raise the level. A neutral form counts only if it keeps its electrons, though one that gives them to the conduction band may lie lower. A minimum or a hop wasn't kept if its atoms that move over 0.5 Å (16 or more, for a neutral form) form a chain across the cell, and so join their own images. A glass can relax for good when it's disturbed. So at low or limiting minima the defect was undone and the film relaxed, and any gain of over 0.05 eV was added back there, and at each minimum that is nearer to that film than to the first. That test can miss a gain, so a low site may still owe some of its depth to one. It can also find a gain that a form hadn't taken, which puts that form too high. A vacancy's O was put back in its own place and in other holes, 24 of them for the lowest sites. Hops between those minima were then tried in rounds, the likeliest to carry the flow first, by nudged elastic bands, and each saddle was converged and relaxed down both sides. It gets the lesser of their gains, and lies no lower than either. A converged elastic band also joins its own ends, at its top, and a low one that failed to was run longer, with twice the images. A band can step over a narrow saddle or a gain, or pass through a minimum or a hop that spans the cell, and so may join its ends too low. A minimum's chain across the cell was counted from the first film. But once the search had ended, up to two refused minima of charge +2 were tested further, if they lay over 0.05 eV under the lowest and had no chain as counted from a film that had relaxed for good. Each was kept if it stayed that low after more tests for a gain, and also after allowing for its change against plain vacancies in a cell four times as large. A gain that those tests found was also added back at any kept minimum that is nearer to its film than to every earlier one. The long-range barrier is the top of the lowest way that was found from a site to its own periodic image, over the cell's lowest site, without the zero-point energy. The diffusivity D is that of one defect in equilibrium on the whole periodic network, as the mean of three axes. The search aims at the lowest way in any direction, so D is often that of one channel, which repeats from cell to cell. Rates are from harmonic transition-state theory with quantum modes and no thermal expansion, times Skodje and Truhlar's tunnelling factor for a parabolic barrier. A prefactor is one saddle's rate divided by exp(−barrier/kT), so it includes the zero-point energy, which the barrier leaves out. Every method's rate has r²SCAN's prefactor, in which any other mode within 15 cm⁻¹ of zero counts as 15. The modes are the whole cell's, at the search's settings. A site's share of the time includes its vibrations' free energy, and a rate from the lowest site counts only for that site's share. Only the sites and saddles that matter most were converged at 540 eV, and have their own hybrids and modes. The rest keep the search's energies, moved as those moved on average, though a hybrid can reorder them by a few tenths of an eV. A linear fit of ours, of the hybrids' energies to interatomic distances, then picked any further minima of charge +2 that a hybrid might put under the lowest, and up to three of those were converged too. One was passed over if it lay in another relaxed film, or if its own or a neighbour's undoing showed a gain in r²SCAN, or by that fit one of over half its depth in a hybrid. No value is the fit's. It also picked saddles to converge, where their assumed heights made a hybrid's way across seem too low or too high. A step's free energy is never taken as lower than that of either end. Where unconverged minima more than halved D in that way, the weightiest were converged too. A missed hop would make D too low, and a missed deeper site too high. A real film also has rarer and deeper sites than one cell, and other defects that trap, so fewer defects should move more slowly there. A formation energy has the Fermi level at the same method's conduction edge, with the atoms at rest, counts O from ½O₂ and H from ½H₂, and has Kumagai and Oba's correction for a charge's images, as the mean over the cell's converged structures at that charge. The level is the Fermi level at which the lowest forms that were found at the two charges tie, wherever they lie in the cell. It's counted from that edge, so one in the gap is negative. D is the vacancy's, as the net flow of O that it carries, and not a tracer's. D at the edge is for the Fermi level at the conduction edge, if the ionised vacancy freely becomes the cell's lowest neutral one, which is assumed not to move. That one's hops would raise it, and a lower neutral form would lower it. It leaves out the charge +1, and the change in vibrations between those two. In, Ga and Zn count as bonded to O within 2.65, 2.35 and 2.5 Å, and to H within 2.45, 2.2 and 2.25. A bond to O is broken or made if it passes that by 0.15 Å on both sides.", "film's_making": "The film is modelled by 7 cubic, periodic and stoichiometric cells of 156 atoms, with no surface and no hydrogen of their own. A learned potential cooled each from a melt, at 10 K/ps from 1,900 to 700 K, at no pressure. 1 more of this film's cells was dropped for beginning to crystallise. r²SCAN relaxed the cells to zero pressure, though a cube keeps a shear stress of about 1 GPa, and aged them: it put a vacancy (neutral, and +2) or a proton at each O, or a hydride beside each metal atom, relaxed, undid that and relaxed again, and kept any form that was over 0.04 eV lower with no O–O or metal–metal bond. A wider search can still find lower ones. A sputtered or ALD film isn't made so, and its structure may differ.", "known_errors": "An ionised vacancy's change fills much of so small a cell, so one cell's figures are rough. In six cells of different compositions, r²SCAN's search went on with more starts at every O, about 65% more hops and a longer anneal at 1,000 K. That found a lower way across in three, by 0.10 to 0.32 eV, and moved the barrier by 0.13 eV (root mean square; 9%) and D at 300 °C by 0.9 of a decade. In 12 cells the lowest site and the two weightiest saddles were converged again in a cell eight times as large, in r²SCAN at the lower cutoff and with no new search. The heights of 19 saddles moved by 0.27 eV (root mean square; 19% of the mean barrier), and by up to 0.8, while 5 didn't converge. None of those cells was of lowered density. A minimum that is nearer to several relaxed films than to the first takes the greatest of their gains, which may be too much. At the search's own sites every method takes r²SCAN's gain, which the lowest has in about a third of the cells. Some of a site's depth in a hybrid may be a gain of the film's that r²SCAN lacks. The remaining tests were of single hops in such films. At the full cutoff and with opposite finite differences, 12 hops' r²SCAN prefactors moved by 0.08 of a decade (root mean square; 20%), but the harmonic approximation itself wasn't tested. At the same structures, 31 r²SCAN barriers differed in VASP by 0.05 eV (root mean square; 6%). Against the RPA at the same structures, 36 barriers of defects with H were on average 12% lower in r²SCAN, and 7 to 8% in HSE06 and DD-PBE0, while HISS's scattered by 12%. For 24 of bare vacancies, the root mean square difference was 5% in HSE06 and DD-PBE0, 10% in r²SCAN and 14% in HISS.", "lab_check": "We found no measured barrier or rate that is known to be this defect's, so these values are unchecked. Models of films' anneals and transistors' drift that were built on like calculations have missed their tests against measurements.", "cell": {"name": "cell 1", "atoms": "In24 Zn48 O84", "side_Å": 12.46, "film's_density_g/cm³": 6.17, "defects_per_cm³": "5e+20"}, "search": "625 relaxations and 623 tried hops gave 513 minima and 275 saddles that were kept. Of those, 10 sites and 13 tops were converged at 540 eV and kept, which in r²SCAN at 300 °C have 93% of the defect's time and 81% of the resistance. The main ones are given.", "lowest_sites": [{"site": "O 112 (InZn3)", "film's_change": {"furthest_move": "O by 1.03 Å", "move_over_0.5_Å": "5 O", "bonds_broken": "3 In–O and 5 Zn–O", "bonds_made": "3 In–O and 3 Zn–O"}, "over_the_lowest_eV": {"r²SCAN": 0.0, "HSE06": 0.0, "DD-PBE0": 0.0, "HISS": 0.22, "HSE06, relaxed": 0.03}, "share_of_the_defect's_time_in_r²SCAN": {"100 °C": "75%", "400 °C": "52%"}}, {"site": "O 112 (InZn3)", "film's_change": {"furthest_move": "O by 1.03 Å", "move_over_0.5_Å": "5 O", "bonds_broken": "3 In–O and 5 Zn–O", "bonds_made": "3 In–O and 2 Zn–O"}, "over_the_lowest_eV": {"r²SCAN": 0.02, "HSE06": 0.02, "DD-PBE0": 0.02, "HISS": 0.24, "HSE06, relaxed": 0.06}, "share_of_the_defect's_time_in_r²SCAN": {"100 °C": "21%", "400 °C": "21%"}}, {"site": "O 147 (In2Zn2)", "film's_change": {"furthest_move": "O by 1.25 Å", "move_over_0.5_Å": "11 O, 5 Zn and 2 In", "bonds_broken": "4 In–O and 7 Zn–O", "bonds_made": "4 In–O and 6 Zn–O"}, "over_the_lowest_eV": {"r²SCAN": 0.2, "HSE06": 0.01, "DD-PBE0": 0.01, "HISS": 0.0, "HSE06, relaxed": 0.0}, "share_of_the_defect's_time_in_r²SCAN": {"100 °C": "0%", "400 °C": "0%"}, "notes": ["The fit picked this site."]}], "lowest_way_across_in_r²SCAN": {"steps": 4, "sites": "O 125 (In2Zn), O 142 (In3Zn2), O 112 (InZn3), O 125 (In2Zn)"}, "limiting_steps": [{"step": "O moves into the vacancy", "top": "a saddle", "sites": ["InZn3", "In2Zn"], "O_moves_Å": 1.81, "film's_change": {"furthest_move": "O by 1.81 Å", "move_over_0.5_Å": "4 O", "bonds_broken": "2 In–O and 3 Zn–O", "bonds_made": "1 In–O and 6 Zn–O"}, "moving_O's_metals": "Zn at 1.90 Å (3 O), In at 2.04 Å (5 O), Zn at 2.23 Å (5 O), Zn at 2.44 Å (5 O)", "atoms_within_3.5_Å_of_the_moving_O_xyz": "O 0.00 0.00 0.00; Zn 1.25 -0.29 -1.40; In -0.10 0.82 1.87; Zn -1.97 -0.08 -1.05; Zn 0.20 2.21 -1.02; O -1.11 1.20 -2.21; O -2.60 -1.02 0.58; O 1.85 1.45 -1.91; O 0.25 2.84 1.11; O 1.39 -2.11 -1.91; In -1.34 -2.41 1.64; O -0.82 -0.88 3.06; O -2.06 1.47 2.25", "imaginary_wavenumber_cm⁻¹": 117, "over_the_lowest_site_eV": {"r²SCAN": 1.49, "HSE06": 1.29, "DD-PBE0": 1.3, "HISS": 1.48, "HSE06, relaxed": 1.33}, "prefactor_from_r²SCAN's_lowest_site_THz": {"100 °C": 9.7, "200 °C": 12.0, "300 °C": 13.0, "400 °C": 14.0}, "share_of_the_network's_resistance_in_r²SCAN": {"100 °C": "31%", "400 °C": "13%"}, "sets_the_barrier_in": ["r²SCAN", "HSE06", "DD-PBE0", "HSE06, relaxed"]}, {"step": "O moves into the vacancy", "top": "a saddle", "sites": ["In2Zn2", "InZn2"], "O_moves_Å": 1.66, "film's_change": {"furthest_move": "O by 2.13 Å", "move_over_0.5_Å": "4 O and 1 Zn", "bonds_broken": "1 In–O and 3 Zn–O", "bonds_made": "2 In–O and 4 Zn–O"}, "moving_O's_metals": "Zn at 1.96 Å (4 O), In at 2.06 Å (6 O), In at 2.17 Å (7 O)", "atoms_within_3.5_Å_of_the_moving_O_xyz": "O 0.00 0.00 0.00; Zn 1.89 0.44 0.30; In -1.75 -0.17 -1.08; In -0.58 0.40 2.05; O -2.51 -0.34 1.01; O 1.87 -0.29 2.03; O 2.12 1.11 -1.48; In 1.26 -0.34 -2.73; O -0.54 -1.61 2.58; O -0.80 -0.68 -2.97; Zn 0.16 -3.10 -0.69; O -2.06 1.92 -1.49; O -1.37 2.30 1.93; O 1.47 -2.26 -1.90; O -1.88 -2.69 -0.81; Zn 1.36 -2.16 2.34; In -2.10 -2.39 1.38; Zn -2.11 2.74 0.25", "imaginary_wavenumber_cm⁻¹": 68, "over_the_lowest_site_eV": {"r²SCAN": 1.49, "HSE06": 1.38, "DD-PBE0": 1.39, "HISS": 1.52, "HSE06, relaxed": 1.41}, "prefactor_from_r²SCAN's_lowest_site_THz": {"100 °C": 1.0, "200 °C": 1.4, "300 °C": 1.6, "400 °C": 1.8}, "share_of_the_network's_resistance_in_r²SCAN": {"100 °C": "12%", "400 °C": "13%"}}, {"step": "the film rearranges about the defect", "top": "a saddle", "sites": ["In2Zn2"], "O_moves_Å": 1.75, "film's_change": {"furthest_move": "O by 1.75 Å", "move_over_0.5_Å": "3 O and 2 Zn", "bonds_broken": "1 In–O and 3 Zn–O", "bonds_made": "2 Zn–O"}, "moving_O's_metals": "Zn at 1.81 Å (4 O), Zn at 2.05 Å (5 O), In at 2.11 Å (6 O)", "atoms_within_3.5_Å_of_the_moving_O_xyz": "O 0.00 0.00 0.00; Zn -1.11 0.03 -1.43; Zn -0.21 -1.91 0.74; In 1.46 0.97 1.18; O 1.39 -1.24 1.73; O -0.36 -2.15 -1.55; Zn 1.48 -1.46 -1.77; O -0.14 2.24 1.97; O 2.29 1.84 -0.68; Zn -2.00 1.67 1.75; O -2.03 -2.16 1.73; O -0.71 0.00 -3.39", "imaginary_wavenumber_cm⁻¹": 129, "over_the_lowest_site_eV": {"r²SCAN": 1.49, "HSE06": 1.42, "DD-PBE0": 1.43, "HISS": 1.64, "HSE06, relaxed": 1.46}, "prefactor_from_r²SCAN's_lowest_site_THz": {"100 °C": 2.2, "200 °C": 2.7, "300 °C": 3.0, "400 °C": 3.1}, "share_of_the_network's_resistance_in_r²SCAN": {"100 °C": "10%", "400 °C": "6%"}}, {"step": "O moves into the vacancy", "top": "a saddle", "sites": ["In2Zn2", "In2Zn"], "O_moves_Å": 2.21, "film's_change": {"furthest_move": "O by 2.21 Å", "move_over_0.5_Å": "2 O and 1 Zn", "bonds_broken": "2 In–O and 1 Zn–O", "bonds_made": "1 In–O and 1 Zn–O"}, "moving_O's_metals": "Zn at 1.94 Å (4 O), In at 2.05 Å (5 O), In at 2.05 Å (5 O)", "atoms_within_3.5_Å_of_the_moving_O_xyz": "O 0.00 0.00 0.00; Zn -0.68 -1.35 1.23; In 2.01 0.39 0.15; In -1.73 0.91 -0.62; O -2.54 -0.80 0.57; O 1.84 -0.77 1.93; O -0.97 -2.87 -0.07; O 1.93 1.89 -1.49; O 2.68 -1.49 -0.54; In 0.84 -2.87 -1.13; O -1.74 0.58 -2.65; O -1.33 3.02 -0.83", "imaginary_wavenumber_cm⁻¹": 60, "over_the_lowest_site_eV": {"r²SCAN": 1.63, "HSE06": 1.4, "DD-PBE0": 1.41, "HISS": 1.43, "HSE06, relaxed": 1.43}, "prefactor_from_r²SCAN's_lowest_site_THz": {"100 °C": 0.83, "200 °C": 1.2, "300 °C": 1.5, "400 °C": 1.7}, "share_of_the_network's_resistance_in_r²SCAN": {"100 °C": "0%", "400 °C": "0%"}, "sets_the_barrier_in": ["HISS"]}], "long-range_barrier_eV": {"r²SCAN": 1.49, "HSE06": 1.29, "DD-PBE0": 1.3, "HISS": 1.44, "HSE06, relaxed": 1.33}, "its_range_across_methods": {"eV": 0.19, "percent_of_their_mean": 14}, "that_barrier_plus_the_lowest_site's_formation_energy_eV": {"r²SCAN": 2.82, "HSE06": 2.96, "DD-PBE0": 3.57, "HISS": 4.05, "HSE06, relaxed": 3.01}, "plainly_relaxed_vacancies_over_the_lowest_site_in_r²SCAN_eV": {"least": 0.14, "median": 1.54}, "level_(+2/0)_between_the_lowest_forms,_from_the_conduction_edge_eV": {"r²SCAN": 0.75, "HSE06": 0.49, "DD-PBE0": 0.19, "HISS": 0.24, "HSE06, relaxed": 0.47}, "diffusivity": {"100 °C": {"log10_of_D_in_cm²/s": {"r²SCAN": -21.3, "HSE06": -18.9, "DD-PBE0": -19.1, "HISS": -19.2, "HSE06, relaxed": -19.0}, "range_in_decades": 2.4, "log10_of_D_at_the_edge": "the same"}, "200 °C": {"log10_of_D_in_cm²/s": {"r²SCAN": -17.0, "HSE06": -15.2, "DD-PBE0": -15.3, "HISS": -15.2, "HSE06, relaxed": -15.2}, "range_in_decades": 1.8, "log10_of_D_at_the_edge": "the same"}, "300 °C": {"log10_of_D_in_cm²/s": {"r²SCAN": -14.2, "HSE06": -12.8, "DD-PBE0": -12.9, "HISS": -12.7, "HSE06, relaxed": -12.8}, "range_in_decades": 1.6, "log10_of_D_at_the_edge": "the same"}, "400 °C": {"log10_of_D_in_cm²/s": {"r²SCAN": -12.3, "HSE06": -11.2, "DD-PBE0": -11.2, "HISS": -10.9, "HSE06, relaxed": -11.2}, "range_in_decades": 1.4, "log10_of_D_at_the_edge": "the same"}}, "Arrhenius_fit_of_D": {"activation_energy_eV": {"r²SCAN": 1.49, "HSE06": 1.29, "DD-PBE0": 1.3, "HISS": 1.38, "HSE06, relaxed": 1.29}, "log10_of_D0_in_cm²/s": {"r²SCAN": -1.1, "HSE06": -1.5, "DD-PBE0": -1.5, "HISS": -0.6, "HSE06, relaxed": -1.5}}, "notes": ["In the search, the defect was undone at 42 minima of charge +2, and the film gained under 0.05 eV at each.", "At 540 eV, 1 of the search's low minima became the same structure as another, which is counted once.", "Of the minima that the fit picked, 2 were converged and kept.", "Of the minima that held D down, 2 were converged and kept.", "At 3 of the converged sites and tops the run in relaxed HSE06 failed or moved away, so the HSE06 single point stands in, plus the others' mean change on relaxing."], "run_times": ["rough r²SCAN relaxations of a search, in our DFT code, 9 runs (156 atoms): 22 to 275 s each on 8 vCPUs (AMD EPYC, Intel Xeon).", "rough r²SCAN searches for saddles, from guesses or nudged elastic bands, with their descents, in our DFT code, 208 runs (155 atoms): 25 to 124 s each on one H200.", "rough r²SCAN relaxations of a search, in our DFT code, 137 runs (156 atoms): 7 to 40 s each on one H200.", "r²SCAN relaxation and single point, in our DFT code, 7 runs (155 atoms): 13 to 27 s each on one H200.", "single points in HSE06, DD-PBE0, HISS, with the search for lower states, in our DFT code, 19 runs (155 atoms): 34 to 57 s each on one H200.", "HSE06 relaxation and single point, in our DFT code, 7 runs (155 atoms): 18 to 29 s each on one H200.", "the whole cell's rough r²SCAN force constants, by finite differences, in our DFT code, 19 runs (155 atoms): 111 to 158 s each on one H200.", "r²SCAN saddle search and single point, in our DFT code, 12 runs (155 atoms): 13 to 30 s each on one H200.", "HSE06 saddle search and single point, in our DFT code, 9 runs (155 atoms): 24 to 33 s each on one H200.", "the molecule O₂ in each method, in our DFT code (2 atoms): 65 s on one H200.", "r²SCAN saddle search and single point, in our DFT code (155 atoms): 322 s on 8 vCPUs (Intel Xeon).", "single points in HSE06, DD-PBE0, HISS, with the search for lower states, in our DFT code, 5 runs (155 atoms): 38 to 55 s each on one H100.", "HSE06 saddle search and single point, in our DFT code (155 atoms): 30 s on one H100.", "the whole cell's rough r²SCAN force constants, by finite differences, in our DFT code, 5 runs (155 atoms): 121 to 138 s each on one H100.", "r²SCAN relaxation and single point, in our DFT code, 4 runs (155 atoms): 150 to 182 s each on 8 vCPUs (AMD EPYC).", "HSE06 relaxation and single point, in our DFT code, 4 runs (155 atoms): 19 to 23 s each on one H100."]}